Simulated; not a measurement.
{"series": "Core-level shifts of the host's atoms around a guest on a site of Hf next to Ba on a site of Hf in monoclinic HfO₂", "what_changes": "the guest and the charge, and with them at times the shape or the kind of site", "about": "These values are gathered from the members' own records, and the series may have further members that aren't given here. A pair of members is compared in the methods that have both. The methods disagree on it if two put it in opposite orders, each by more than any stated margin, and it's otherwise too close to tell if one is within that margin. Signs are counted likewise. A percentage is null where the mean size is within the margin. Agreement between methods doesn't show that they're right.", "quantities": [{"quantity": "the O 1s shift of any O that is bonded to H, or else of the defect's own O, or else of the one whose bonds it changes most, or if our count of bonds finds none, of the one within 5.5 Å that has the largest initial-state shift, against its own site in the perfect crystal (or, if it's on none, the mean of the sites), in eV", "methods_and_checks": ["Each is a ΔSCF shift in VASP, with a whole core hole, on r²SCAN's structure in a cell of 144 sites, and is positive for a higher binding energy. A small v is a vacancy. This method missed its lab check: r²SCAN's shifts of hosts' atoms were a mean 56% off those measured for the same bonds at surfaces, at interfaces and in films, mostly too large at charged defects and too small at neutral ones, and its shifts of guests were 89% off. That of Si–H in silicon had the wrong sign, and no metal's line was checked."], "members": [{"member": "Al_Hf–Ba_Hf(-3)", "note": "The O is on or near a site of its own, 1.8 Å from the nearest part of the defect, and has 1 Al at 1.78 Å, 1 Hf at 2.01 Å and 1 Ba at 2.43 Å.", "r²SCAN": -1.56, "HSE06": -1.59, "PBEsol": -1.49}, {"member": "Ba_Hf–Ba_Hf(0)", "note": "The O is part of the defect itself, on no site of O's own or sharing one, and has 1 O at 1.46 Å, 2 Hf at 2.04 to 2.64 Å and 2 Ba at 2.59 to 2.65 Å. The empty site of O is of kind 2 of 2, which has 3 Hf at 2.04 to 2.14 Å in the perfect crystal. The empty site of O is of kind 2 of 2, which has 3 Hf at 2.04 to 2.14 Å in the perfect crystal.", "r²SCAN": 2.41, "HSE06": 2.52, "PBEsol": 2.3}], "agreement": {"margin": 0.1, "all methods": {"on_each_member's_sign": {"agree": 2, "disagree": 0}, "on_each_pair's_order": {"agree": 1, "disagree": 0}}, "HSE06 against r²SCAN": {"on_each_member's_sign": {"agree": 2, "disagree": 0}, "on_each_pair's_order": {"agree": 1, "disagree": 0}, "mean_difference": 0.04, "mean_absolute_difference_as_percent_of_the_mean_size": 3.5, "mean_absolute_difference_in_changes_between_members_as_percent_of_their_mean_size": 3.5}, "PBEsol against r²SCAN": {"on_each_member's_sign": {"agree": 2, "disagree": 0}, "on_each_pair's_order": {"agree": 1, "disagree": 0}, "mean_difference": -0.02, "mean_absolute_difference_as_percent_of_the_mean_size": 4.5, "mean_absolute_difference_in_changes_between_members_as_percent_of_their_mean_size": 4.5}}}]}